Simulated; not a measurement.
{"property": "nucleation of a metal on a surface: a small cluster, flat against heaped", "metal": "Re", "atoms": 5, "substrate": "bare β-Si₃N₄(0001)", "series": ["Re clusters on bare β-Si₃N₄(0001), by the number of atoms", "Clusters of 5 atoms on bare β-Si₃N₄(0001), by the metal", "Clusters of 5 Re atoms, by the substrate"], "slab": "The slab was cut from the bulk crystal, with five atomic planes. Its lowest layers are held at the bulk's places, and their cut bonds are capped with H. Its top was annealed with the learned potential PET-MAD-S 1.6, and r²SCAN+rVV10 then chose among several forms. Its cell has 123 atoms. This is the cleaved face, whose threefold Si and twofold N atoms have states in the gap. The crystal's own narrow channels run straight through the slab, to its held back. So a structure in which the slab's atoms have moved far can count some of that gain as binding.", "method": "Plane-wave PAW DFT, with a dipole correction, a 2×2 k-mesh and 0.03 eV of Gaussian smearing, from which the energies are extrapolated to none. r²SCAN+rVV10 (cutoff 510 eV) chose the structures. PBEsol (510 eV) and rev-vdW-DF2 (510 eV) relaxed those again wherever they give a value, with no wider search. All are on r²SCAN+rVV10's lattice. In the DFT code each final energy had a search for lower electronic states with collinear spins, which doesn't try every magnetic order. There is no spin–orbit, zero-point or thermal term, and no vibrations were calculated. The free atom is in each method's lowest state, which needn't be the real atom's.", "search": "The learned potentials PET-MAD-S v1.6.0 and PET-OMat-S v1.0.0 (with D3) and a third one relaxed 510 random, grown and altered starts, and any that split or came within 4.3 Å of its periodic image was dropped. r²SCAN+rVV10 at 450 eV on a 1×1 k-mesh shifted off Γ began to relax 26 of their low structures, and went on with 7, of which 3 had the full settings. A potential also chose some of the relaxations' steps, but every structure here ends on DFT's own forces (at most 0.06 eV/Å, or 0.08 in the other relaxed methods).", "definitions": "A cluster is heaped if an atom sits on top of others, or stands over 1.2 Å above one and clearly further from the slab, so an upright one counts. Any other is called flat, and can be tilted, puckered or even three-dimensional. Either may be a saddle. One under which a bond of the slab has parted counts apart, as reacted. Reactions, alloying and defects weren't searched for. But for their difference, the energies are of the lower of flat and heaped, and a positive binding is a gain.", "known_errors": "This method missed our own marks against measurements. In r²SCAN+rVV10, dimers' binding on metals had a median error of 47% (0.09 eV; always guessing the measured median gives 34%), too strong in 6 of 14, with the right sign in 10 of 11 changes over 0.1 eV. Lone atoms' binding, nearly all on metals, had a median error of 26% (0.53 eV; always guessing the measured median gives 15%), too strong in 21 of 26, with the right sign in 48 of 62 changes over 0.1 eV. Whether the flat cluster of six is the lower gave the observed wetting in 50 of 59 pairs, and wrongly said 'wets' in 9 and 'does not wet' in 0, while guessing that metals alone are wetted gets 50. No nitride, silica or passivated face was among these. A search of twice the effort from another seed, on 25 random pairs of this sort, ended over 0.1 eV lower for 8 of 129 structures and as much higher for 1 (by at most 1.2 eV, or 11% of that one's binding against free atoms). It found 6 forms that the first hadn't, and missed 3. With a denser mesh (and a metal one layer thicker) or a wider sheet, the binding per atom of 12 clusters of four against free atoms moved by at most 0.09 eV (2%). Heaped less flat moved by at most 0.11 eV (10% of its mean size), but for one case whose new search missed the lowest heap, by 2.0 eV.", "doubts": ["Some of these results are doubtful; see the notes after them."], "note": "Its flat form's atoms differ in height by 1.0 Å, so that form isn't a level layer.", "energies_eV": {"heaped less flat, for the whole cluster (positive if flat is lower)": {"r²SCAN+rVV10": 0.13, "PBEsol": 0.12, "rev-vdW-DF2": 0.08}, "binding per atom, against lone adatoms": {"r²SCAN+rVV10": 0.4, "PBEsol": 0.57, "rev-vdW-DF2": 0.65}, "binding of the last atom, against a lone adatom": {"r²SCAN+rVV10": -0.35, "PBEsol": -0.21, "rev-vdW-DF2": -0.13}, "energy per atom over the bulk metal": {"r²SCAN+rVV10": 1.81, "PBEsol": 1.88, "rev-vdW-DF2": 1.74}, "binding per atom, against free atoms": {"r²SCAN+rVV10": 6.15, "PBEsol": 6.91, "rev-vdW-DF2": 6.34}}, "agreement_on_the_sign": {"heaped less flat, for the whole cluster (positive if flat is lower)": "all 3 methods agree", "binding per atom, against lone adatoms": "all 3 methods agree"}, "structures_in_r²SCAN+rVV10": {"surface_cell_ang": [[13.16, 0.0], [-6.58, 11.4]], "flat": {"shape": "planar", "raised_atoms": 0, "distances_between_neighbours_ang": [2.24, 2.35, 2.44, 2.46, 2.68, 3.01], "each_atom's_nearest_in_the_slab_ang": ["N 2.05", "N 2.14", "N 2.05, N 2.15, N 2.18", "N 1.98", "N 1.98"], "heights_over_the_clean_slab's_highest_atom_but_H_ang": [1.22, 1.41, 0.36, 1.25, 1.24], "largest_move_of_a_slab_atom_but_H_ang": 0.47, "bader_charge_e": 1.85, "atoms'_Hirshfeld_moments_muB": [-0.1, 1.2, -0.7, 1.4, 0.1], "moment_of_the_cell_muB": 3.0, "highest_filled_and_lowest_empty_level_on_the_mesh_from_the_vacuum_eV": [-5.07, -4.54], "binding_within_the_cluster_lifted_off_and_frozen_eV": 12.94, "binding_of_that_frozen_cluster_to_the_slab_eV": 17.81, "distance_to_its_periodic_image_ang": 8.2, "atoms_from_its_middle_ang": ["Re -0.05 -0.12 0.12", "Re -1.94 1.41 0.31", "Re -0.47 2.73 -0.74", "Re 0.19 -2.56 0.16", "Re 2.27 -1.46 0.15"], "nearest_slab_atoms_ang": ["N -1.05 -2.90 -1.35", "N 3.12 -2.45 -1.35", "N -1.10 4.59 -1.34", "N 0.60 1.02 -1.46", "N -3.41 1.26 -1.23", "N -1.31 2.34 -2.71", "Si -1.59 -1.25 -1.29", "Si 2.32 0.58 -1.25", "Si -0.59 4.00 -2.90", "Si 2.00 -3.78 -1.25", "Si 2.00 3.69 -1.23", "N 1.07 3.64 -2.84", "Si -0.31 0.87 -2.90", "Si 3.61 -1.67 -2.79", "N -1.33 -0.49 -2.86", "Si -0.63 -3.78 -2.77", "N 2.83 -0.12 -2.81", "Si -3.07 2.14 -2.72", "N 1.11 -3.90 -2.77", "Si -4.28 -0.13 -1.54"]}, "heaped": {"shape": "three-dimensional", "raised_atoms": 1, "distances_between_neighbours_ang": [2.21, 2.39, 2.44, 2.46, 2.47, 2.87], "each_atom's_nearest_in_the_slab_ang": ["N 2.00", "N 2.05", "N 1.94", "N 3.13", "N 2.08, N 2.24"], "heights_over_the_clean_slab's_highest_atom_but_H_ang": [1.21, 1.24, 1.16, 2.6, 0.59], "largest_move_of_a_slab_atom_but_H_ang": 0.47, "bader_charge_e": 1.63, "atoms'_Hirshfeld_moments_muB": [1.3, -0.4, 0.7, 1.4, -0.1], "moment_of_the_cell_muB": 3.0, "highest_filled_and_lowest_empty_level_on_the_mesh_from_the_vacuum_eV": [-4.68, -3.91], "binding_within_the_cluster_lifted_off_and_frozen_eV": 13.31, "binding_of_that_frozen_cluster_to_the_slab_eV": 17.3, "distance_to_its_periodic_image_ang": 8.4, "atoms_from_its_middle_ang": ["Re -2.20 -0.71 -0.15", "Re 0.00 0.40 -0.12", "Re -2.10 1.67 -0.20", "Re 1.69 -0.71 1.24", "Re 2.60 -0.64 -0.77"], "nearest_slab_atoms_ang": ["N -1.77 2.94 -1.63", "N -3.54 -0.95 -1.61", "N 0.76 -0.60 -1.75", "N 4.68 -0.85 -1.57", "N 2.86 0.52 -2.95", "Si -0.49 -1.84 -1.56", "Si 2.35 -3.02 -1.57", "Si -4.05 0.71 -1.48", "Si -0.06 2.59 -1.51", "Si 3.88 -0.91 -3.13", "N 2.79 -2.21 -3.14", "Si 1.12 0.36 -3.14", "Si -2.77 2.99 -3.04", "Si -3.09 -1.75 -3.06", "N -1.36 -1.87 -3.09", "N -3.76 1.54 -3.03", "N 0.41 1.91 -3.08", "N 0.57 -3.24 -1.37"]}}, "lone_adatom": {"binding_against_the_free_atom_eV": {"r²SCAN+rVV10": 5.75, "PBEsol": 6.34, "rev-vdW-DF2": 5.68}, "in_r²SCAN+rVV10": {"each_atom's_nearest_in_the_slab_ang": ["N 2.05, N 2.22, N 2.32"], "heights_over_the_clean_slab's_highest_atom_but_H_ang": [0.31], "largest_move_of_a_slab_atom_but_H_ang": 0.43, "bader_charge_e": 0.94, "atoms'_Hirshfeld_moments_muB": [2.7], "moment_of_the_cell_muB": 3.0, "highest_filled_and_lowest_empty_level_on_the_mesh_from_the_vacuum_eV": [-5.29, -3.85]}}, "free_atom's_unpaired_electrons": {"r²SCAN+rVV10": 5.0, "PBEsol": 5.0, "rev-vdW-DF2": 5.0, "HSE06+D3(BJ)": 5.0}, "bulk_metal_cohesive_energy_eV": {"r²SCAN+rVV10": 7.96, "PBEsol": 8.79, "rev-vdW-DF2": 8.08}, "clean_slab_in_r²SCAN+rVV10": {"band_edges_from_the_vacuum_on_a_3x3_mesh_through_Gamma_eV": [-6.19, -3.34]}, "other_runs": "Those of the lone adatom, the clean slab and the other references are in this pair's record of two atoms, and each smaller cluster's in its own.", "notes_on_the_results": {"doubts": ["The lone adatom is only metastable. A separate search found one that stretches or opens a bond of the surface, and is more strongly bound by 0.27 eV in PBEsol (4% of its binding), 0.65 eV in r²SCAN+rVV10 (10% of its binding) and 0.26 eV in rev-vdW-DF2 (4% of its binding).", "With 2 Re, a flat structure that was about 1.1 eV lower on the rough settings didn't keep that form as it was relaxed further. So the flat one that is left lies high, and the energies that would rest on it are left out.", "With 2 Re a reacted structure lies lower in r²SCAN+rVV10, so the intact ones that the energies use are only metastable.", "The program questioned the state or energy of the heaped cluster of 4 in PBEsol (reoriented_spins) and the heaped cluster of 4 in HSE06+D3(BJ) (dispersion_reference_change)."]}, "run_times": ["relaxations with a learned potential, and not DFT, 5 runs (128 atoms): 1 to 24 s each on one shared H100.", "search for a cluster's structures on the learned potential PET-MAD-S v1.6.0 (128 atoms): 1,098 s on 8 vCPUs (AMD EPYC).", "search for a cluster's structures on the learned potential PET-OMat-S v1.0.0 (128 atoms): 674 s on 8 vCPUs (AMD EPYC).", "r²SCAN+rVV10 points of a first look at a cluster, in the DFT code, 11 runs (128 atoms): 17 to 27 s each on one H100.", "r²SCAN+rVV10 points of a first look at a cluster (first steps chosen on PET-OMat-S v1.0.0, corrected to them), in the DFT code, 9 runs (128 atoms): 23 to 36 s each on one H100.", "r²SCAN+rVV10 points of a first look at a cluster (first steps chosen on PET-MAD-S v1.6.0, corrected to them), in the DFT code, 6 runs (128 atoms): 30 to 69 s each on one H100.", "r²SCAN+rVV10 points that relax a cluster (first steps chosen on PET-MAD-S v1.6.0, corrected to them), in the DFT code, 5 runs (128 atoms): 22 to 148 s each on one H100.", "r²SCAN+rVV10 points that relax a cluster, in the DFT code (128 atoms): 32 s on one H100.", "r²SCAN+rVV10 points that relax a cluster (first steps chosen on PET-OMat-S v1.0.0, corrected to them), in the DFT code (128 atoms): 26 s on one H100.", "r²SCAN+rVV10 points that relax a cluster, with the search for lower states (first steps chosen on PET-MAD-S v1.6.0, corrected to them), in the DFT code, 3 runs (128 atoms): 40 to 67 s each on one H100.", "PBEsol points that relax a cluster, with the search for lower states (first steps chosen on PET-MAD-S v1.6.0, corrected to them), in the DFT code, 2 runs (128 atoms): 44 to 89 s each on one H100.", "rev-vdW-DF2 points that relax a cluster, with the search for lower states (first steps chosen on PET-MAD-S v1.6.0, corrected to them), in the DFT code, 2 runs (128 atoms): 66 to 94 s each on one H100.", "r²SCAN+rVV10 single points of a cluster lifted off its slab, with the search for lower states, in the DFT code, 2 runs (5 atoms): 22 to 29 s each on one H100."]}